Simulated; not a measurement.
{"formula": "NbPd2Au2", "space_group": "C2/m", "property": "orbital make-up of the electronic states", "method": {"name": "r²SCAN, with Löwdin's projections of the states", "program": "our DFT code", "known_error": "In our tests on 61 crystals, our DFT code and VASP agreed within 0.05 eV on a centre and 1 point on a share nine times in ten, but another choice of orbitals often changes a share by 10 to 60% of itself, and typically moves a centre by 0.1 eV, or by 0.3 for an early metal's d and 0.7 for a metal's p."}, "notes": ["Our DFT code projects the states on free atoms' orbitals, made orthogonal by Löwdin's method, and our own script averages over energy, so counts and shares are approximate.", "A shell's centre is the mean energy of the middle 80% of its filled states, over all its element's atoms, and its marks are the means around their 10% and 90% points. Its count includes its share of the bonds, so a formally empty shell has one too.", "Energies are from the Fermi level, and states are counted down to −12 eV, or −17 for Nb 4d. A shell may have gaps between its marks, so its centre is a mean and needn't be a level. Weight in a distant band can pull a mark far out, and the centre too.", "Densities of states are of both spins, and are converged to about 5%, except beside narrow peaks and in dips. Those at the Fermi level are averaged over about 0.1 eV, so beside a steep edge they take in its tail.", "The rest of the states lies in shells that aren't named, such as most elements' outer s, or in no orbital, as between the atoms. Most metals' empty p shells aren't projected on, so their neighbours' counts and shares take in part of that weight.", "These states are calculated without spin–orbit coupling, which would split Au 5d."], "values": {"filled_shells": {"Nb 4d": {"electrons_per_atom": 4.1, "centre_eV": -2.82, "lower_mark_eV": -6.2, "upper_mark_eV": -0.4}, "Pd 4d": {"electrons_per_atom": 9.3, "centre_eV": -3.02, "lower_mark_eV": -5.4, "upper_mark_eV": -1.3}, "Au 5d": {"electrons_per_atom": 9.6, "centre_eV": -4.9, "lower_mark_eV": -6.4, "upper_mark_eV": -2.4}}, "states_at_the_fermi_level_per_eV_per_atom": 0.37, "mean_states_per_eV_per_atom_in_ranges_from_the_fermi_level": {"−1.5 to 0 eV": 0.71, "−0.3 to 0 eV": 0.5, "0 to 0.3 eV": 0.27, "0 to 1.5 eV": 0.63}, "shares_at_the_fermi_level_percent": {"Nb 4d": 50, "Pd 4d": 22, "Au 5d": 9, "the rest": 19}, "states_at_the_fermi_level_per_eV_per_atom_of_its_element": {"Nb 4d": 0.93, "Pd 4d": 0.2, "Au 5d": 0.08}}, "structure": {"cell": {"a": 8.929, "b": 3.947, "c": 6.363, "beta": 133.86}, "sites": [["Nb", "2a", 0, 0, 0], ["Pd", "4i", 0.3963, 0, 0.1873], ["Au", "4i", 0.2017, 0, 0.6025]], "relaxed_in": "r²SCAN", "starting_structure": "a guess, made by putting other elements into another crystal's structure, and relaxing or resizing it with learned potentials"}, "ground_state": {"method": "r²SCAN", "program": "our DFT code", "energy_above_hull_meV_per_atom": 0, "magnetic_order": "none"}, "notes_on_the_results": {"notes": ["Within 1.5 eV of the Fermi level the density of states, per eV and atom and averaged over about 0.1 eV, is highest (1.27) at +1.05 eV. Within 1.5 eV of the Fermi level it is lowest (0.19) at +0.50 eV."]}, "run_times": {"this_property": ["Our DFT code, r²SCAN single point with density of states (5 atoms, 11×11×11 k-mesh, 20×20×20 k-mesh for the density of states): 39 s on 16 vCPUs (AMD EPYC)."]}}